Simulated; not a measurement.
{"property": "nucleation of a metal on a surface: a small cluster, flat against heaped", "metal": "In", "atoms": 2, "substrate": "bare AlN(10-10)", "series": ["In clusters on bare AlN(10-10), by the number of atoms", "Clusters of 2 atoms on bare AlN(10-10), by the metal", "Clusters of 2 In atoms, by the substrate"], "slab": "The slab was cut from the bulk crystal, with 4 bilayers and a bare, relaxed back. The lowest 2 are held. Its cell has 96 atoms.", "method": "Plane-wave PAW DFT, with a dipole correction, a 2×2 k-mesh and 0.03 eV of Gaussian smearing, from which the energies are extrapolated to none. r²SCAN+rVV10 (cutoff 510 eV) chose the structures. PBEsol (510 eV) and rev-vdW-DF2 (510 eV) relaxed those again wherever they give a value, with no wider search. All are on r²SCAN+rVV10's lattice. HSE06+D3(BJ) (510 eV) gives single points on r²SCAN+rVV10's structures. In the DFT code each final energy had a search for lower electronic states with collinear spins, which doesn't try every magnetic order. There is no spin–orbit, zero-point or thermal term, and no vibrations were calculated. The free atom is in each method's lowest state, which needn't be the real atom's.", "search": "The learned potentials PET-MAD-S v1.6.0 and PET-OMat-S v1.0.0 (with D3) and a third one relaxed 350 random, grown and altered starts, and any that split or came within 4.3 Å of its periodic image was dropped. r²SCAN+rVV10 at 450 eV on a 1×1 k-mesh shifted off Γ began to relax 11 of their low structures, and went on with 5, of which 4 had the full settings. A potential also chose some of the relaxations' steps, but every structure here ends on DFT's own forces (at most 0.06 eV/Å, or 0.08 in the other relaxed methods).", "definitions": "A cluster is heaped if an atom sits on top of others, or stands over 1.2 Å above one and clearly further from the slab, so an upright one counts. Any other is called flat, and can be tilted, puckered or even three-dimensional. Either may be a saddle. One under which a bond of the slab has parted counts apart, as reacted. Reactions, alloying and defects weren't searched for. But for their difference, the energies are of the lower of flat and heaped, and a positive binding is a gain.", "known_errors": "This method missed our own marks against measurements. In r²SCAN+rVV10, dimers' binding on metals had a median error of 47% (0.09 eV; always guessing the measured median gives 34%), too strong in 6 of 14, with the right sign in 10 of 11 changes over 0.1 eV. Lone atoms' binding, nearly all on metals, had a median error of 26% (0.53 eV; always guessing the measured median gives 15%), too strong in 21 of 26, with the right sign in 48 of 62 changes over 0.1 eV. Whether the flat cluster of six is the lower gave the observed wetting in 50 of 59 pairs, and wrongly said 'wets' in 9 and 'does not wet' in 0, while guessing that metals alone are wetted gets 50. No nitride, silica or passivated face was among these. A search of twice the effort from another seed, on 25 random pairs of this sort, ended over 0.1 eV lower for 8 of 129 structures and as much higher for 1 (by at most 1.2 eV, or 11% of that one's binding against free atoms). It found 6 forms that the first hadn't, and missed 3. With a denser mesh (and a metal one layer thicker) or a wider sheet, the binding per atom of 12 clusters of four against free atoms moved by at most 0.09 eV (2%). Heaped less flat moved by at most 0.11 eV (10% of its mean size), but for one case whose new search missed the lowest heap, by 2.0 eV.", "doubts": ["Some of these results are doubtful; see the notes after them."], "energies_eV": {"heaped less flat, for the whole cluster (positive if flat is lower)": {"r²SCAN+rVV10": 1.02, "PBEsol": 1.03, "HSE06+D3(BJ)": 0.93}, "binding per atom, against lone adatoms": {"r²SCAN+rVV10": 0.09, "PBEsol": 0.23, "rev-vdW-DF2": 0.11, "HSE06+D3(BJ)": 0.1}, "binding of the last atom, against a lone adatom": {"r²SCAN+rVV10": 0.17, "PBEsol": 0.46, "rev-vdW-DF2": 0.22, "HSE06+D3(BJ)": 0.2}, "binding per atom, against free atoms": {"r²SCAN+rVV10": 2.28, "PBEsol": 2.28, "rev-vdW-DF2": 2.1, "HSE06+D3(BJ)": 2.33}}, "agreement_on_the_sign": {"heaped less flat, for the whole cluster (positive if flat is lower)": "all 3 methods agree", "binding per atom, against lone adatoms": "all 4 methods agree"}, "changes_of_form": ["In rev-vdW-DF2 the heaped cluster fell apart."], "structures_in_r²SCAN+rVV10": {"surface_cell_ang": [[10.56, 0.0], [-4.69, 8.77]], "flat": {"shape": "a line", "raised_atoms": 0, "distances_between_neighbours_ang": [2.87], "each_atom's_nearest_in_the_slab_ang": ["N 2.45, Al 2.67", "N 2.40, Al 2.73"], "heights_over_the_clean_slab's_highest_atom_but_H_ang": [2.24, 1.98], "largest_move_of_a_slab_atom_but_H_ang": 0.24, "bader_charge_e": 0.05, "atoms'_Hirshfeld_moments_muB": [0.0, 0.0], "moment_of_the_cell_muB": 0.0, "highest_filled_and_lowest_empty_level_on_the_mesh_from_the_vacuum_eV": [-4.17, -3.1], "binding_within_the_cluster_lifted_off_and_frozen_eV": 1.38, "binding_of_that_frozen_cluster_to_the_slab_eV": 3.18, "distance_to_its_periodic_image_ang": 7.9, "atoms_from_its_middle_ang": ["In 1.35 -0.46 0.13", "In -1.35 0.46 -0.13"], "nearest_slab_atoms_ang": ["N -1.05 -0.97 -2.04", "N 1.63 0.47 -2.11", "Al 2.53 -1.14 -2.16", "Al -2.64 1.88 -2.08", "Al 0.01 0.30 -2.96", "N -0.92 1.95 -2.94"]}, "heaped": {"shape": "a line", "raised_atoms": 1, "distances_between_neighbours_ang": [3.06], "each_atom's_nearest_in_the_slab_ang": ["N 4.32", "N 2.29"], "heights_over_the_clean_slab's_highest_atom_but_H_ang": [4.14, 2.01], "largest_move_of_a_slab_atom_but_H_ang": 0.3, "bader_charge_e": 0.14, "atoms'_Hirshfeld_moments_muB": [0.0, 0.0], "moment_of_the_cell_muB": 0.0, "highest_filled_and_lowest_empty_level_on_the_mesh_from_the_vacuum_eV": [-3.9, -3.08], "binding_within_the_cluster_lifted_off_and_frozen_eV": 1.41, "binding_of_that_frozen_cluster_to_the_slab_eV": 2.12, "distance_to_its_periodic_image_ang": 8.0, "atoms_from_its_middle_ang": ["In 0.54 -0.96 1.06", "In -0.54 0.96 -1.06"], "nearest_slab_atoms_ang": ["N -0.05 0.04 -3.10", "Al -1.55 2.86 -2.98", "Al 1.04 1.34 -3.89", "Al -1.74 -0.14 -3.89"]}}, "states_in_HSE06+D3(BJ)": {"flat": {"moment_of_the_cell_muB": 0.0, "highest_filled_and_lowest_empty_level_on_the_mesh_from_the_vacuum_eV": [-4.27, -2.79]}, "heaped": {"moment_of_the_cell_muB": 0.0, "highest_filled_and_lowest_empty_level_on_the_mesh_from_the_vacuum_eV": [-3.88, -2.81]}, "clean slab": {"band_edges_from_the_vacuum_on_a_2x2_mesh_through_Gamma_eV": [-6.3, -2.43]}, "D3's_part_of_heaped_less_flat_which_can_jump_with_coordination_eV": 0.16}, "lone_adatom": {"binding_against_the_free_atom_eV": {"r²SCAN+rVV10": 2.19, "PBEsol": 2.05, "rev-vdW-DF2": 1.99, "HSE06+D3(BJ)": 2.23}, "in_r²SCAN+rVV10": {"each_atom's_nearest_in_the_slab_ang": ["N 2.32"], "heights_over_the_clean_slab's_highest_atom_but_H_ang": [2.11], "largest_move_of_a_slab_atom_but_H_ang": 0.24, "bader_charge_e": 0.25, "atoms'_Hirshfeld_moments_muB": [0.5], "moment_of_the_cell_muB": 1.0, "highest_filled_and_lowest_empty_level_on_the_mesh_from_the_vacuum_eV": [-4.27, -2.88]}}, "free_atom's_unpaired_electrons": {"r²SCAN+rVV10": 1.0, "PBEsol": 1.0, "rev-vdW-DF2": 1.0, "HSE06+D3(BJ)": 1.0}, "clean_slab_in_r²SCAN+rVV10": {"band_edges_from_the_vacuum_on_a_2x2_mesh_through_Gamma_eV": [-5.83, -2.68]}, "notes_on_the_results": {"doubts": ["The program questioned the state or energy of the lone adatom in HSE06+D3(BJ) (dispersion_reference_change)."]}, "run_times": ["relaxations with a learned potential, and not DFT, 5 runs (97 to 98 atoms): 1 to 10 s each on one shared H100.", "search for a cluster's structures on the learned potential PET-MAD-S v1.6.0, 2 runs (97 to 98 atoms): 180 to 357 s each on 8 vCPUs (AMD EPYC, Intel Xeon).", "search for a cluster's structures on the learned potential PET-OMat-S v1.0.0, 2 runs (97 to 98 atoms): 187 to 328 s each on 8 vCPUs (AMD EPYC, Intel Xeon).", "r²SCAN+rVV10 points of a first look at a cluster, in the DFT code, 11 runs (97 to 98 atoms): 78 to 232 s each on 8 vCPUs (AMD EPYC 9755, Intel Xeon).", "r²SCAN+rVV10 points of a first look at a cluster (first steps chosen on PET-MAD-S v1.6.0, corrected to them), in the DFT code, 3 runs (97 to 98 atoms): 94 to 287 s each on 8 vCPUs (AMD EPYC 9755, Intel Xeon).", "r²SCAN+rVV10 points of a first look at a cluster (first steps chosen on PET-OMat-S v1.0.0, corrected to them), in the DFT code, 5 runs (97 to 98 atoms): 126 to 182 s each on 8 vCPUs (AMD EPYC 9755, Intel Xeon).", "r²SCAN+rVV10 points that relax a cluster (first steps chosen on PET-OMat-S v1.0.0, corrected to them), in the DFT code, 2 runs (98 atoms): 92 to 119 s each on 8 vCPUs (Intel Xeon).", "r²SCAN+rVV10 points that relax a cluster, in the DFT code, 3 runs (97 to 98 atoms): 34 to 48 s each on 8 vCPUs (AMD EPYC 9755, Intel Xeon).", "r²SCAN+rVV10 points that relax a cluster (first steps chosen on PET-MAD-S v1.6.0, corrected to them), in the DFT code, 2 runs (97 to 98 atoms): 129 to 645 s each on 8 vCPUs (Intel Xeon).", "r²SCAN+rVV10 points that relax a cluster, with the search for lower states (first steps chosen on PET-OMat-S v1.0.0, corrected to them), in the DFT code, 2 runs (98 atoms): 1,062 to 2,273 s each on 16 vCPUs (AMD EPYC 9755, Intel Xeon).", "r²SCAN+rVV10 points that relax a cluster, with the search for lower states, in the DFT code, 3 runs (97 to 98 atoms): 234 to 837 s each on 16 vCPUs (AMD EPYC, Intel Xeon, Intel Xeon 6975P-C).", "PBEsol points that relax a cluster, with the search for lower states, in the DFT code, 3 runs (97 to 98 atoms): 99 to 186 s each on 16 vCPUs (AMD EPYC 9755, Intel Xeon, Intel Xeon 6975P-C).", "rev-vdW-DF2 points that relax a cluster, with the search for lower states, in the DFT code, 3 runs (97 to 98 atoms): 146 to 715 s each on 16 vCPUs (Intel Xeon).", "HSE06+D3(BJ) single point of a cluster on its slab, with the search for lower states, in the DFT code, 3 runs (97 to 98 atoms): 347 to 822 s each on 32 vCPUs (AMD EPYC, AMD EPYC 9755).", "r²SCAN+rVV10 single points of a cluster lifted off its slab, with the search for lower states, in the DFT code, 2 runs (2 atoms): 169 to 404 s each on 8 vCPUs (AMD EPYC, Intel Xeon).", "r²SCAN+rVV10 relaxation of a clean slab (96 atoms): 105 s on 16 vCPUs (AMD EPYC).", "test of whether clusters break a slab's bonds, on the learned potential PET-MAD-S v1.6.0 (100 atoms): 144 s on 4 vCPUs (AMD EPYC).", "test of whether clusters break a slab's bonds, on the learned potential PET-OMat-S v1.0.0 (100 atoms): 134 s on 4 vCPUs (AMD EPYC).", "drawing of a cluster's random starts, 8 runs (97 to 100 atoms): 3 to 5 s each on 4 vCPUs (AMD EPYC, Intel Xeon).", "PBEsol relaxation of a clean slab, 2 runs (96 atoms): 12 to 35 s each on 16 vCPUs (AMD EPYC).", "rev-vdW-DF2 relaxation of a clean slab, 2 runs (96 atoms): 19 to 56 s each on 16 vCPUs (AMD EPYC).", "r²SCAN+rVV10 single point of a clean slab, with the search for lower states, in the DFT code (96 atoms): 53 s on 16 vCPUs (AMD EPYC).", "r²SCAN+rVV10 states of a free atom in the DFT code (1 atoms): 201 s on 8 vCPUs (AMD EPYC).", "r²SCAN+rVV10 single point of a clean slab, for its band edges, in the DFT code (96 atoms): 10 s on one H200.", "PBEsol single point of a clean slab, with the search for lower states, in the DFT code (96 atoms): 61 s on 16 vCPUs (AMD EPYC).", "PBEsol states of a free atom in the DFT code (1 atoms): 118 s on 8 vCPUs (AMD EPYC).", "rev-vdW-DF2 single point of a clean slab, with the search for lower states, in the DFT code (96 atoms): 62 s on 16 vCPUs (AMD EPYC).", "rev-vdW-DF2 states of a free atom in the DFT code (1 atoms): 142 s on 8 vCPUs (AMD EPYC).", "HSE06+D3(BJ) single point of a clean slab, with the search for lower states, in the DFT code (96 atoms): 27 s on one H200.", "HSE06+D3(BJ) states of a free atom in the DFT code (1 atoms): 234 s on 8 vCPUs (AMD EPYC).", "HSE06+D3(BJ) single point of a clean slab, for its band edges, in the DFT code (96 atoms): 9 s on one H100."]}